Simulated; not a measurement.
{"formula": "MgNb5O8", "space_group": "P4/m", "property": "orbital make-up of the electronic states", "method": {"name": "r²SCAN, with Löwdin's projections of the states", "program": "our DFT code", "known_error": "In our tests on 61 crystals, our DFT code and VASP agreed within 0.05 eV on a centre and 1 point on a share nine times in ten, but another choice of orbitals often changes a share by 10 to 60% of itself, and typically moves a centre by 0.1 eV, or by 0.3 for an early metal's d and 0.7 for a metal's p."}, "notes": ["Our DFT code projects the states on free atoms' orbitals, made orthogonal by Löwdin's method, and our own script averages over energy, so counts and shares are approximate.", "A shell's centre is the mean energy of the middle 80% of its filled states, over all its element's atoms, and its marks are the means around their 10% and 90% points. Its count includes its share of the bonds, so a formally empty shell has one too.", "What a shell has below the lowest energy that is counted, as in the 2s bands of N, O and F, is left out, so its count can be short.", "Energies are from the Fermi level, and states are counted down to −12 eV. A shell may have gaps between its marks, so its centre is a mean and needn't be a level. Weight in a distant band can pull a mark far out, and the centre too.", "Densities of states are of both spins, and are converged to about 5%, except beside narrow peaks and in dips. Those at the Fermi level are averaged over about 0.1 eV, so beside a steep edge they take in its tail.", "The rest of the states lies in shells that aren't named, such as most elements' outer s, or in no orbital, as between the atoms. Most metals' empty p shells aren't projected on, so their neighbours' counts and shares take in part of that weight."], "values": {"filled_shells": {"Nb 4d": {"electrons_per_atom": 3.3, "centre_eV": -4.05, "lower_mark_eV": -7.6, "upper_mark_eV": -0.9}, "O 2p": {"electrons_per_atom": 4.9, "centre_eV": -5.77, "lower_mark_eV": -7.6, "upper_mark_eV": -3.8}}, "states_at_the_fermi_level_per_eV_per_atom": 0.13, "mean_states_per_eV_per_atom_in_ranges_from_the_fermi_level": {"−1.5 to 0 eV": 0.23, "−0.3 to 0 eV": 0.11, "0 to 0.3 eV": 0.2, "0 to 1.5 eV": 0.4}, "shares_at_the_fermi_level_percent": {"Nb 4d": 75, "O 2p": 15, "the rest": 10}, "states_at_the_fermi_level_per_eV_per_atom_of_its_element": {"Nb 4d": 0.28, "O 2p": 0.035}}, "structure": {"cell": {"a": 6.502, "c": 4.092}, "sites": [["Mg", "1a", 0, 0, 0], ["Nb", "1c", 0.5, 0.5, 0], ["Nb", "4k", 0.2086, 0.3962, 0.5], ["O", "4j", 0.1989, 0.3761, 0], ["O", "4k", 0.0959, 0.7086, 0.5]], "relaxed_in": "r²SCAN", "starting_structure": "a guess, made by putting other elements into another crystal's structure, and relaxing or resizing it with learned potentials"}, "ground_state": {"method": "r²SCAN", "program": "our DFT code", "energy_above_hull_meV_per_atom": 235, "magnetic_order": "none"}, "notes_on_the_results": {"notes": ["Within 1.5 eV of the Fermi level the density of states, per eV and atom and averaged over about 0.1 eV, is highest (0.59) at +0.95 eV. Within 1.5 eV of the Fermi level it is lowest (0.10) at −0.25 eV."]}, "run_times": {"this_property": ["Our DFT code, r²SCAN single point with density of states (14 atoms, 324 k-points, 1,600-point k-mesh for the density of states): 22 s on 16 vCPUs (AMD EPYC)."]}}